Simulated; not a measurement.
{"material": "perovskite SrZrO₃ with 6 Ca for Sr in 8 formula units, with its cations in a quasi-random order, stress-free", "wanted": "its energy against competing phases", "series": ["perovskite SrMO₃ with 6 Ca for Sr in 8 formula units, with its cations in a quasi-random order, stress-free: M changes", "perovskite SrZrO₃ with 6 M for Sr in 8 formula units, with its cations in a quasi-random order, stress-free: M changes", "perovskite SrZrO₃ with n times 1 Ca for Sr, with its cations in a quasi-random order, stress-free: the share changes", "perovskite AZrO₃ with 6 Ca for A in 8 formula units, with its cations in a quasi-random order, stress-free: A changes"], "method": "Plane-wave PAW DFT in VASP 6.6.1 (a patched build, r10), at 0 K and without spin, in a neutral periodic cell, Sr₂Ca₆Zr₈O₂₄. It has a cutoff of 600 eV, mostly the GW potentials, a correction for Pulay stress, and 8 k-points, moved a quarter of a step off Γ. Its cations' order is the one in that cell whose pair correlations are nearest to a random alloy's. The learned potential PET-MAD searched for distortions from 34 shaken starts, and PBEsol relaxed its lowest 2 minima and went on from the lowest. As the cell repeats, its remaining Sr atoms form endless rows of sites under 4 Å apart. Each functional relaxed the atoms and the lattice itself, and went on downhill wherever a vibration at Γ was unstable, alone or with a strain, whose stiffness was taken from the learned potential. So only distortions with this cell's period were tried. Each other phase has its own search and relaxations, in a cell and on a k-mesh of its own. HSE06's energies are for the r²SCAN+rVV10 structures, as PBEsol's on a fine k-mesh plus the hybrid's change from it on a coarse one.", "definitions": "A formula unit is that of the undoped host, SrZrO₃, with its share of any added or missing atoms. Energies have no zero-point or thermal part, and no surfaces. A cell's framework is the bonds of the cations on Zr's sites, up to 1.3 times each one's mean length. The cell counts as its phase while it keeps most of the ideal framework's bonds, gains few others, and keeps roughly its shape, so it may be tilted, distorted, or rebuilt around a dopant. Coordinations are Hoppe's effective ones. Other compounds of these elements, which weren't tried, may lie lower.", "known_errors": ["These energies have no check against measurements for such oxides.", "In four cases, finer k-meshes moved these energies by up to 1.5 meV per formula unit (6% of that difference), and HSE06's by up to 4 meV (1% of that one).", "A doped cell is one arrangement, and not an average over them. So the arrangement, and the cell's shape, can decide the sign of a change, and of a trend with the share.", "The learned potential slightly favours polar forms. Of the first 135 cells that were searched again from another seed, two ended lower, by 1 and 4 meV per formula unit. "], "a_formula_unit_could_split_into": {"perovskite SrZrO₃": 0.25, "perovskite CaZrO₃": 0.75}, "its energy over the compounds into which it could split, in meV per formula unit": {"r²SCAN+rVV10": 38.1, "PBEsol": 32.7, "LDA": 35.0, "HSE06": 34.7, "methods_agree_on_the_sign": "yes"}, "each_phase_in_r²SCAN+rVV10": {"perovskite": {"space_group": "P2_1/m", "a_b_c_A": [4.033, 4.027, 4.02], "volume_per_formula_unit_A3": 65.28, "mean_bond_A_and_coordination": {"Ca": [2.458, 6.3], "Sr": [2.58, 7.1], "Zr": [2.098, 6.0]}, "framework's_bonds": {"ideal": 48, "lost": 0, "new": 0}, "largest_shift_from_an_ideal_site_A": 0.65, "HSE06_gap_eV": 5.62}, "perovskite SrZrO₃": {"space_group": "Pnma", "a_b_c_A": [4.103, 4.103, 4.095], "volume_per_formula_unit_A3": 68.93, "mean_bond_A_and_coordination": {"Sr": [2.671, 7.8], "Zr": [2.097, 6.0]}, "framework's_bonds": {"ideal": 24, "lost": 0, "new": 0}, "largest_shift_from_an_ideal_site_A": 0.45, "HSE06_gap_eV": 5.35}, "perovskite CaZrO₃": {"space_group": "Pnma", "a_b_c_A": [4.003, 4.003, 3.995], "volume_per_formula_unit_A3": 63.97, "mean_bond_A_and_coordination": {"Ca": [2.438, 6.3], "Zr": [2.098, 6.0]}, "framework's_bonds": {"ideal": 24, "lost": 0, "new": 0}, "largest_shift_from_an_ideal_site_A": 0.65, "HSE06_gap_eV": 5.68}}, "run_times": ["a search with the learned potential PET-MAD, 3 runs (20 to 40 atoms): 64 to 295 s each on 16 vCPUs (AMD EPYC).", "PBEsol relaxation in VASP, 3 runs (40 atoms): 193 to 415 s each on 32 vCPUs (AMD EPYC).", "PBEsol forces on displaced atoms in VASP, 5 runs (40 atoms): 750 to 1,792 s each on 32 vCPUs (AMD EPYC, Intel Xeon).", "r²SCAN+rVV10 relaxation in VASP (40 atoms): 958 s on 32 vCPUs (AMD EPYC).", "PBEsol permittivity and Born charges by perturbation theory in VASP, 2 runs (40 atoms): 1,604 to 1,851 s each on 32 vCPUs (AMD EPYC).", "r²SCAN+rVV10 forces on displaced atoms in VASP, 3 runs (40 atoms): 800 to 1,043 s each on 32 vCPUs (AMD EPYC, Intel Xeon).", "r²SCAN+rVV10 relaxation under constant forces in VASP (40 atoms): 1,107 s on 32 vCPUs (AMD EPYC).", "r²SCAN+rVV10 levels on a fine mesh in VASP (40 atoms): 990 s on 32 vCPUs (AMD EPYC).", "PBEsol relaxation under constant forces in VASP (40 atoms): 284 s on 32 vCPUs (Intel Xeon).", "PBEsol levels on a fine mesh in VASP, 2 runs (40 atoms): 320 to 506 s each on 32 vCPUs (AMD EPYC, Intel Xeon).", "LDA relaxation in VASP (40 atoms): 382 s on 32 vCPUs (AMD EPYC).", "LDA forces on displaced atoms in VASP, 2 runs (40 atoms): 241 to 1,320 s each on 32 vCPUs (AMD EPYC).", "LDA permittivity and Born charges by perturbation theory in VASP (40 atoms): 1,628 s on 32 vCPUs (AMD EPYC).", "LDA relaxation under constant forces in VASP (40 atoms): 353 s on 32 vCPUs (AMD EPYC).", "LDA levels on a fine mesh in VASP (40 atoms): 655 s on 32 vCPUs (AMD EPYC).", "HSE06 single point in VASP, 3 runs (20 to 40 atoms): 479 to 1,067 s each on 32 vCPUs (AMD EPYC).", "dielectric-dependent hybrid single point in VASP (40 atoms): 909 s on 32 vCPUs (AMD EPYC).", "PBEsol relaxation in VASP, 4 runs (20 atoms): 86 to 218 s each on 16 vCPUs (AMD EPYC, Intel Xeon).", "PBEsol forces on displaced atoms in VASP, 4 runs (20 atoms): 511 to 692 s each on 16 vCPUs (AMD EPYC, Intel Xeon).", "r²SCAN+rVV10 relaxation in VASP, 2 runs (20 atoms): 686 to 877 s each on 16 vCPUs (AMD EPYC).", "PBEsol permittivity and Born charges by perturbation theory in VASP, 2 runs (20 atoms): 721 to 764 s each on 16 vCPUs (AMD EPYC).", "r²SCAN+rVV10 forces on displaced atoms in VASP, 4 runs (20 atoms): 710 to 871 s each on 16 vCPUs (AMD EPYC, Intel Xeon).", "LDA relaxation in VASP, 2 runs (20 atoms): 154 to 265 s each on 16 vCPUs (AMD EPYC).", "LDA forces on displaced atoms in VASP, 3 runs (20 atoms): 176 to 689 s each on 16 vCPUs (AMD EPYC).", "PBEsol levels on a fine mesh in VASP, 2 runs (20 atoms): 126 to 223 s each on 16 vCPUs (AMD EPYC)."]}